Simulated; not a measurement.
{"reaction": "AlH(CH3)2 + Si2Cl6 → AlH(SiCl3)(CH3) + SiCl3CH3", "what": "Silylation in the gas: CH3 on Al changes places with SiCl3 on the Si of Si2Cl6.", "about": "One reaction of two uncharged molecules in the gas. The first is a precursor for atomic layer or chemical vapour deposition, a fragment of one or the product of its earlier exchanges, and the other a co-reactant, etchant, by-product or radical that it may meet. Such reactions run where doses overlap, and are only analogues of those on a surface. The reaction was listed by rule, so the same pair may react faster in another way, and its molecules may never have been made. Each is taken as a monomer, though some, such as BH3 and many of Al's, dimerise. Formulas show which atoms are joined, and no multiple bonds.", "method": {"program": "PySCF 2.15.1, in Gaussian basis sets with density fitting. Elements beyond Kr have scalar-relativistic core potentials, and lighter ones no relativity.", "search": "The learned potential OrbMol-v2 searched each molecule's shapes, conformers and spins. It sought the path from random guesses with the bonds half made, and by drawing the free molecules together, and followed each saddle down on both sides. Isomers of one complex are taken to interconvert freely.", "structures": "The lowest few forms of each molecule and the lowest path's saddles were relaxed in ωB97X-D3(BJ), in def2-TZVP with def2-SVP on C and H. So were that path's intermediates, and the reactants' complex and the deepest one where the potential binds them by over 34 kJ/mol, in one whole spin. That functional also gave the harmonic vibrations (by finite differences), the dipoles, the Mayer bond orders and the Hirshfeld charges, whose free atoms are spherical, spin-restricted Hartree–Fock ones.", "energies": "Single points on those structures in def2-TZVPD, with no counterpoise correction. ωB97M-V is the main method, and each molecule has the spin that is lowest in it. Open shells are unrestricted, and so is a singlet saddle, pair's complex or molecule with a partly filled d shell, where ωB97X-D3(BJ) finds that lower. Those states were tested for stability only in that functional, from which the others start. The d⁰ molecules of Cr, Ru and Os were tested too, unless a doubt says otherwise, but are taken as open shells only where all four functionals prefer that by 8 kJ/mol or more, since exact exchange favours it. Other singlet molecules are restricted and untested. r²SCAN has no exact exchange, and usually puts barriers too low. Spin–orbit coupling is left out, but for the levels of free O, OH and halogen atoms, which are from separate first-order PBE0 runs in our DFT code.", "CCSD(T)": "On restricted Hartree–Fock orbitals with a frozen core, in def2-TZVPP, plus MP2's change on going to def2-QZVPP. It isn't extrapolated to a complete basis. Transition metals' outer s and p shells, and the d shells of Ga to Br and In to I, are correlated in these valence bases with no counterpoise correction, which overbinds their saddles and complexes (by up to 26 kJ/mol, or 39%, in a few tests in MP2).", "thermal_terms": "Ideal gases at 1 bar, of rigid rotors with unscaled harmonic vibrations, each in one conformer. The entropy of modes under about 100 cm⁻¹ is damped by Grimme's formula. All the methods share these terms.", "rates": "Transition-state theory from the free reactants over each saddle, with Eckart's tunnelling. That is in series with their meeting, as hard spheres 5 Å across, and with the products' parting, by detailed balance with such a meeting (or for a single product, with its falling apart at kT/h). They're forward rates, in the limit of high pressure, with any complex in a steady state. An error of 10 kJ/mol changes one eightfold at 300 °C. The shared entropies' error can be tenfold too, and isn't in the spread."}, "known_errors": ["Against measurements on small molecules, ωB97M-V missed three of our five marks. Its reaction enthalpies are off by 7 kJ/mol on average (8%) in 27 cases with no transition metal, which passed, and by 20 (24%) in 14 with one, which missed. Its 16 rates of abstraction are off threefold on average, which passed. Its 12 other rates are off twentyfold, and their changes between like cases by 106%, which missed. The worst are its only two of transition metals: Ti(NMe2)4 with NH3 is ten million times too slow, for no known reason, and Fe(CO)4 with H2, which changes spin, 20,000 times too fast. Its 20 activation energies are off by 7 kJ/mol (42%), which missed. In that order CCSD(T), which lacks that Ti case, is off by 6%, 16%, elevenfold, eightfold and 21%. Four more cases have no calculated rate. Nearly all the rates are of silanes and germanes, and none is of Mo, W, Ru, Rh or Ir, nor of an exchange between centres, a silylation, an addition to an oxo or a transfer of O.", "In 47 random cases with a rate, most of them small, a separate search from other random starts gave one over ten times higher in 1 (2%), by 300,000 times, and over ten times lower in 2.", "DFT refines only the potential's lowest saddle for a stage, unless that fails. "], "molecules": {"AlH(CH3)2": {"spin": "singlet", "reacting_bonds": ["Al–C 1.95 Å, order 1.06"], "charges_e": ["Al +0.55"], "dipole_D": 0.75, "symmetry_number": 2}, "Si2Cl6": {"spin": "singlet", "reacting_bonds": ["Si–Si 2.31 Å, order 0.90"], "charges_e": ["Si +0.24"], "dipole_D": 0.0, "symmetry_number": 6}, "AlH(SiCl3)(CH3)": {"spin": "singlet", "reacting_bonds": ["Al–Si 2.44 Å, order 0.82"], "charges_e": ["Al +0.49"], "dipole_D": 2.79, "symmetry_number": 1}, "SiCl3CH3": {"spin": "singlet", "reacting_bonds": ["Si–C 1.84 Å, order 1.18"], "charges_e": ["Si +0.36"], "dipole_D": 2.03, "symmetry_number": 3}}, "reaction_enthalpy_at_298_K_kJ_mol": {"ωB97M-V": -30.8, "PW6B95-D3(BJ)": -30.6, "PBE0-D3(BJ)": -31.3, "r²SCAN-D4": -29.0, "CCSD(T)": -31.4, "range": "2.4 kJ/mol, 8% of their mean size", "signs": "agree"}, "of_which_zero_point_kJ_mol": 4.4, "reaction_entropy_at_298_K_J_mol_K": 15.0, "ωB97M-V_reaction_free_energy_at_1_bar_kJ_mol": {"100 °C": -36.9, "200 °C": -39.2, "300 °C": -41.6, "400 °C": -44.1}, "paths": [{"whole_spin": "singlet", "tries": 128, "path": "The lowest found. A lower one may exist.", "stages": [{"saddle_between": "the reactants' complex and the products' complex, by descents on the potential, whose saddle is like this one", "imaginary_mode_cm-1": "86i", "enthalpy_over_the_free_reactants_at_298_K_kJ_mol": {"ωB97M-V": 85.9, "PW6B95-D3(BJ)": 74.3, "PBE0-D3(BJ)": 76.5, "r²SCAN-D4": 85.2, "range": "11.6 kJ/mol, 14% of their mean size", "signs": "agree"}, "of_which_zero_point_kJ_mol": 9.1, "entropy_at_298_K_J_mol_K": -205.8, "parting": ["Al–C 2.09 Å, order 0.61", "Si–Si 2.36 Å, order 0.87"], "forming": ["Al–Si 3.30 Å, order 0.00", "Si–C 2.15 Å, order 0.62"], "other_bonds_between_the_two": ["Al–Cl 2.38 Å, order 0.51", "Al–Si 2.92 Å, order 0.15"], "charge_on_the_first_reactants_atoms_e": 0.11, "structure_Å": "Al 0.00 0.00 0.00; C 1.37 -0.03 1.37; H 0.95 -0.36 2.34; H 1.83 0.96 1.53; H 2.17 -0.73 1.11; C -1.20 1.66 0.42; H -1.35 1.23 1.43; H -0.29 2.28 0.39; H -2.01 2.41 0.37; H -0.78 -1.21 -0.62; Cl -0.62 1.94 -4.54; Si -0.66 2.04 -2.52; Cl -0.13 3.94 -1.99; Cl 1.10 0.90 -1.91; Si -2.41 1.07 -1.26; Cl -3.66 2.68 -1.65; Cl -2.63 -0.37 -2.75; Cl -3.59 0.05 0.16"}], "lowest_complexes_found": [{"what": "the products' complex", "enthalpy_over_the_free_reactants_at_298_K_kJ_mol": {"ωB97M-V": -78.0, "PW6B95-D3(BJ)": -81.4, "PBE0-D3(BJ)": -80.5, "r²SCAN-D4": -74.2, "range": "7.2 kJ/mol, 9% of their mean size", "signs": "agree"}, "entropy_at_298_K_J_mol_K": -167.6, "parting": ["Al–C 3.74 Å, order 0.00", "Si–Si 4.52 Å, order 0.00"], "forming": ["Al–Si 2.45 Å, order 0.80", "Si–C 1.83 Å, order 1.21"], "other_bonds_between_the_two": ["Al–Cl 2.50 Å, order 0.37"], "charge_on_the_first_reactants_atoms_e": -0.02}, {"what": "the reactants' complex", "enthalpy_over_the_free_reactants_at_298_K_kJ_mol": {"ωB97M-V": -28.3, "PW6B95-D3(BJ)": -35.5, "PBE0-D3(BJ)": -33.4, "r²SCAN-D4": -26.9, "range": "8.6 kJ/mol, 28% of their mean size", "signs": "agree"}, "entropy_at_298_K_J_mol_K": -165.6, "parting": ["Al–C 1.95 Å, order 1.10", "Si–Si 2.32 Å, order 0.91"], "forming": ["Al–Si 3.25 Å, order 0.06", "Si–C 4.71 Å, order 0.00"], "other_bonds_between_the_two": ["Al–Cl 2.51 Å, order 0.33"], "charge_on_the_first_reactants_atoms_e": -0.13}]}], "rates": {"°C": [100, 200, 300, 400], "log10_rate_constant_cm3_per_molecule_and_s": {"ωB97M-V": [-29.1, -26.3, -24.4, -23.0], "PW6B95-D3(BJ)": [-27.5, -25.0, -23.3, -22.1], "PBE0-D3(BJ)": [-27.8, -25.2, -23.5, -22.3], "r²SCAN-D4": [-29.0, -26.2, -24.3, -22.9], "range": [1.6, 1.3, 1.1, 0.9]}, "ωB97M-V_log10_chance_per_collision": [-19.6, -16.8, -15.0, -13.6], "ωB97M-V_limited_at_300_°C_by": "a saddle", "ωB97M-V_tunnelling_factor_at_the_highest_saddle": [1.0, 1.0, 1.0, 1.0]}, "run_times": ["search over shapes, conformers and spins, with the learned potential OrbMol-v2, 4 runs (8 to 10 atoms): 11 to 23 s each on 4 vCPUs (AMD EPYC).", "ωB97X-D3(BJ) relaxations and vibrations, and single points in four functionals, in PySCF (10 atoms): 106 s on 4 vCPUs (AMD EPYC).", "ωB97X-D3(BJ) relaxations and vibrations, and single points in four functionals, in PySCF, 3 runs (8 to 10 atoms): 155 to 576 s each on 8 vCPUs (AMD EPYC).", "search for a reaction's path, with the learned potential OrbMol-v2, 2 runs (18 atoms): 345 to 685 s each on 16 vCPUs (AMD EPYC, Intel Xeon).", "ωB97X-D3(BJ) saddle search and vibrations, and single points in four functionals, in PySCF (18 atoms): 1,961 s on 16 vCPUs (AMD EPYC).", "ωB97X-D3(BJ) relaxation of a complex, its vibrations, and single points in four functionals, in PySCF, 2 runs (18 atoms): 2,316 to 2,950 s each on 16 vCPUs (AMD EPYC, Intel Xeon).", "CCSD(T) in a triple-zeta basis, and MP2 in that and a quadruple-zeta one, in PySCF (10 atoms): 158 s on 4 vCPUs (AMD EPYC).", "CCSD(T) in a triple-zeta basis, and MP2 in that and a quadruple-zeta one, in PySCF, 2 runs (8 to 10 atoms): 478 to 1,452 s each on 16 vCPUs (AMD EPYC).", "CCSD(T) in a triple-zeta basis, and MP2 in that and a quadruple-zeta one, in PySCF (8 atoms): 288 s on 8 vCPUs (AMD EPYC)."]}